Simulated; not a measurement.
{"formula": "Ag3TaSe2S2", "space_group": "Cmm2", "property": "Raman spectrum", "method": {"name": "harmonic modes at Γ, from force constants by displacements in r²SCAN+rVV10, and Born charges and Raman tensors by perturbation theory in r²SCAN, with Placzek's formula for a powder's areas at 532 nm and 300 K, off resonance", "program": "The DFT code, with our own scripts for the modes, their symmetries and their areas", "known_error": "In our tests on 40 insulators, half of 110 measured Raman lines were met within 1.4%, and nine in ten within 7%; the line of largest area was the one that is measured strongest in 8 of 10 crystals (whose spectra we took from memory), and no efficiency was set against a measured one."}, "notes": ["Strongest means of largest area. Widths aren't calculated, and a narrow line may stand taller.", "Only a few kinds of bond are examined in naming a mode's motion, so it may also stretch others.", "Polar modes are given at their transverse frequencies, with only the Raman area that is scattered within about 15 cm⁻¹ of those. Their longitudinal and oblique waves scatter at other frequencies, and are left out of the lines, the total and the shares.", "Stability away from Γ wasn't calculated.", "The values leave out spin–orbit coupling.", "The remaining notes are on the crystal's structure and ground state.", "r²SCAN+rVV10 puts Cu's and Ag's filled d levels too high, so such a compound's gap is typically 0.6 to 1.1 eV too narrow, and can close."], "caution": "Some of these results are doubtful; see the notes after them.", "values": {"lines_allowed_by_symmetry": 21, "strongest_line_cm-1": 241, "strongest_line_percent_of_area": 17, "strongest_line_efficiency_1e-9_per_cm_per_sr": 390, "total_efficiency_1e-9_per_cm_per_sr": 2400, "lines": [{"frequency_cm-1": 34, "symmetry": "B1", "area_percent_of_strongest": null, "kinetic_energy_and_motion": "Ag 77%, Se 20%"}, {"frequency_cm-1": 35, "symmetry": "A2", "area_percent_of_strongest": null, "kinetic_energy_and_motion": "Ag 82%"}, {"frequency_cm-1": 36, "symmetry": "B2", "area_percent_of_strongest": null, "kinetic_energy_and_motion": "Ag 87%"}, {"frequency_cm-1": 95, "symmetry": "B2", "area_percent_of_strongest": 47, "kinetic_energy_and_motion": "Ag 68%, Ta 29%"}, {"frequency_cm-1": 98, "symmetry": "A1", "area_percent_of_strongest": 40, "kinetic_energy_and_motion": "Ag 74%, Ta 23%"}, {"frequency_cm-1": 99, "symmetry": "B1", "area_percent_of_strongest": 30, "kinetic_energy_and_motion": "Ag 82%, Ta 16%"}, {"frequency_cm-1": 108, "symmetry": "B1", "area_percent_of_strongest": 11, "kinetic_energy_and_motion": "Ag 52%, Se 26%, Ta 20%"}, {"frequency_cm-1": 111, "symmetry": "A1", "area_percent_of_strongest": 17, "kinetic_energy_and_motion": "Ag 57%, Se 20%, Ta 19%"}, {"frequency_cm-1": 117, "symmetry": "B2", "area_percent_of_strongest": 2, "kinetic_energy_and_motion": "Ag 65%, Ta 22%"}, {"frequency_cm-1": 161, "symmetry": "A2", "area_percent_of_strongest": 39, "kinetic_energy_and_motion": "Se 84%, Ag 16%"}, {"frequency_cm-1": 163, "symmetry": "B1", "area_percent_of_strongest": "<1", "kinetic_energy_and_motion": "Se 71%, Ag 27%"}, {"frequency_cm-1": 170, "symmetry": "B2", "area_percent_of_strongest": "<1", "kinetic_energy_and_motion": "Se 68%, Ag 24%"}, {"frequency_cm-1": 175, "symmetry": "A1", "area_percent_of_strongest": 60, "kinetic_energy_and_motion": "Se 80%, Ag 17%"}, {"frequency_cm-1": 239, "symmetry": "B2", "area_percent_of_strongest": 2, "kinetic_energy_and_motion": "S 86%"}, {"frequency_cm-1": 241, "symmetry": "A1", "area_percent_of_strongest": 100, "kinetic_energy_and_motion": "Se 75%, Ta 19%; stretches Ta–Se"}, {"frequency_cm-1": 246, "symmetry": "B1", "area_percent_of_strongest": 5, "kinetic_energy_and_motion": "Se 48%, S 22%, Ta 19%; stretches Ta–Se"}, {"frequency_cm-1": 257, "symmetry": "A2", "area_percent_of_strongest": 89, "kinetic_energy_and_motion": "S 94%"}, {"frequency_cm-1": 262, "symmetry": "B1", "area_percent_of_strongest": "<1", "kinetic_energy_and_motion": "S 62%, Ta 19%"}, {"frequency_cm-1": 272, "symmetry": "A1", "area_percent_of_strongest": 70, "kinetic_energy_and_motion": "S 91%"}, {"frequency_cm-1": 373, "symmetry": "B2", "area_percent_of_strongest": 4, "kinetic_energy_and_motion": "S 80%, Ta 18%; stretches Ta–S"}, {"frequency_cm-1": 386, "symmetry": "A1", "area_percent_of_strongest": 82, "kinetic_energy_and_motion": "S 91%; stretches Ta–S"}], "optical_modes_by_where_symmetry_allows_them": {"Raman": "3A2", "Raman and infrared": "6A1 + 6B1 + 6B2"}, "mean_electronic_permittivity": 4.89}, "structure": {"cell": {"a": 8.367, "b": 8.825, "c": 6.077}, "sites": [["Ag", "2a", 0, 0, 0], ["Ag", "4c", 0.25, 0.25, 0.4994], ["Ta", "2a", 0, 0, 0.5006], ["Se", "4d", 0.2437, 0, 0.7333], ["S", "4e", 0, 0.2138, 0.2773]], "relaxed_in": "r²SCAN+rVV10", "starting_structure": "a guess, made by putting other elements into another crystal's structure, and relaxing or resizing it with learned potentials"}, "ground_state": {"method": "r²SCAN+rVV10", "program": "dft", "energy_above_hull_meV_per_atom": 53, "magnetic_order": "none"}, "notes_on_the_results": {"notes": ["Its lines under 50 cm⁻¹ aren't counted among the strongest, in the shares or in the efficiencies. They lie close to the laser's own line, and their areas go nearly as the inverse square of an unsure frequency. As calculated, and in percent of the strongest line above 50 cm⁻¹, those areas are under 1 at 34, 5 at 35 and under 1 at 36 cm⁻¹.", "The line at 257 cm⁻¹ is 89% as strong as the strongest, so a small error could make them change places.", "In the vibration at 241 cm⁻¹, with the largest move of an atom taken as 0.1 Å, the first-order changes of length include +0.13 Å for Ta–Se (2.48 Å long), −0.04 to +0.01 Å for Ag–S (2.51 to 2.53 Å long, and changing most at 2.53) and +0.04 Å for Ag–Se (2.60 to 2.62 Å long).", "With a least direct gap of only 2.39 eV in r²SCAN+rVV10, the Raman strengths are rough, and in our test a gap of 1.2 eV gave ZnO the wrong strongest line. They grow fast as a gap narrows, so any error in the gap shows in them, and a laser of 2.33 eV that is near the real gap, or above it, gives other strengths, by resonance."]}, "run_times": {"this_property": ["r²SCAN+rVV10 finite-difference Γ-point phonons with their ground state (8 atoms, 105 k-points): 77 s on 16 vCPUs (AMD EPYC).", "r²SCAN DFPT permittivity and Born charges with their ground state (8 atoms, 105 k-points, further k-points of its own for the field's response): 18 s on 16 vCPUs (AMD EPYC).", "r²SCAN DFPT Raman tensors and χ⁽²⁾ with their ground state (8 atoms, 4×4×4 k-mesh, 6×6×6 k-mesh for the density and further k-points of its own for the field's response): 91 s on 16 vCPUs (AMD EPYC).", "Together these used 50 vCPU-minutes."]}}